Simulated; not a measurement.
{"formula": "BaZrSi2O7", "space_group": "P2_1/c", "property": "surface energy and band edges", "of": {"face": "(0 0 1)", "termination": "half a plane of O, with 2 Si at 1.53 Å, O at 1.63 Å, O at 1.98 Å, half a plane of O at 2.34 Å and O at 2.56 Å beneath it as cut"}, "method": {"name": "r²SCAN on a slab", "program": "dft"}, "notes": ["The cut isn't flat, but goes round some atoms.", "The cut breaks 9.1 Ba–O (2.72 to 2.97 Å) and 6.1 Zr–O (2.11 to 2.13 Å) bonds per nm², for the two new faces together.", "The slab is bare and stoichiometric. A learned potential (PET-OMat) chose its cut and starting positions, from which r²SCAN relaxed it, with its middle held.", "The remaining notes are on the crystal's structure and ground state.", "The gap in r²SCAN is typically 20 to 30% too narrow, by our tests."], "caution": "Some of these results are doubtful; see the notes after them.", "values": {"surface_energy_J_per_m2": null, "ionisation_energy_eV": null, "electron_affinity_eV": null}, "structure": {"cell": {"a": 7.942, "b": 8.282, "c": 10.142, "beta": 111.84}, "sites": [["Ba", "4e", 0.2199, 0.0251, 0.1995], ["Zr", "4e", 0.2432, 0.0131, 0.7539], ["Si", "4e", 0.1752, 0.7114, 0.9589], ["Si", "4e", 0.4452, 0.2448, 0.5454], ["O", "4e", 0.0191, 0.6014, 0.8463], ["O", "4e", 0.1443, 0.5996, 0.4082], ["O", "4e", 0.1879, 0.6946, 0.1209], ["O", "4e", 0.3134, 0.2216, 0.8833], ["O", "4e", 0.3441, 0.1358, 0.6258], ["O", "4e", 0.3673, 0.6504, 0.9451], ["O", "4e", 0.4934, 0.5877, 0.3671]], "relaxed_in": "r²SCAN", "starting_structure": "a guess, made by putting other elements into another crystal's structure, and relaxing or resizing it with learned potentials", "slab": {"atoms": 132, "thickness_A": 28.2, "surface_cell": {"a": 7.94, "b": 8.28, "gamma": 90.0}}}, "ground_state": {"method": "r²SCAN", "program": "dft", "energy_above_hull_meV_per_atom": 0, "magnetic_order": "none"}, "notes_on_the_results": {"notes": ["More than 3.5 Å below the face, neighbouring atoms move 0.6 Å against each other as the slab relaxes, so it may no longer be a piece of this crystal. So its figures are unreliable, and none is given as a value."], "on_the_method": {"known_error": "None applies, since it gives no value."}}, "run_times": {"this_property": ["The learned potential PET-OMat, first guess at the structure, which DFT may not use (44 atoms): 13 s on 4 vCPUs (AMD EPYC).", "The learned potential PET-OMat, screening and relaxations of candidate slabs, 4 runs: from 3.1 min (at most 128 atoms, 1 face) to 18 min (at most 200 atoms, 8 faces) on 16 vCPUs, summing to 32 min.", "r²SCAN relaxation in a fixed cell, 7 runs (cell with vacuum): from 34 s (88 atoms, 4 k-points, 7 steps) to 2.8 min (132 atoms, 6 k-points, 8 steps) on 16 vCPUs, summing to 8.4 min.", "r²SCAN single point, 12 runs: from 6 s (44 atoms, 3×3×3 k-mesh) to 51 s (88 atoms, 4 k-points, cell with vacuum) on 16 vCPUs, summing to 5.9 min.", "r²SCAN single point with band energies, 4 runs: from 9 s (44 atoms, 18 k-points, bands at 1 k-point) to 2.5 min (132 atoms, 9 k-points, bands at 20 k-points, cell with vacuum) on 16 vCPUs (AMD EPYC), summing to 5.8 min.", "r²SCAN single point with band energies (44 atoms, 12 k-points, bands at 1 k-point): 18 s on 4 vCPUs (AMD EPYC).", "HSE06 single point with band energies (44 atoms, 12 k-points, bands at 2 k-points): 28 s on 16 vCPUs (AMD EPYC).", "HSE06 single point, 2 runs (88 atoms, 4 k-points, cell with vacuum): 98 s to 2.8 min each on 16 vCPUs.", "Together these used 15 vCPU-hours.", "These runs were for 4 cuts of its faces together."]}}